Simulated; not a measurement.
{"formula": "Ca2Ni7GaP3", "space_group": "I-4m2", "property": "plasma frequency and Fermi velocity", "method": {"name": "r²SCAN", "program": "The DFT code and BoltzTraP2 26.3.1", "known_error": "In our tests on 28 metals, its plasma frequencies missed the measured ones by 13% in the median and were mostly too high, most of all in the magnets Fe and FeSn, at 1.7 and 2.6 times the measured."}, "notes": ["BoltzTraP2 interpolated the bands from 1872 irreducible k-points. The sums over the Fermi surface are at 300 K, without spin–orbit coupling. The plasma frequency is Drude's, unscreened. All electrons are taken to have one mean free path λ, which isn't calculated. Correlations that make electrons heavier are left out."], "values": {"plasma_frequency_eV": 3.53, "rms_fermi_velocity_1e5_m_per_s": 3.78, "resistivity_times_mean_free_path_1e-16_ohm_m2": 15.4, "lowest_plasma_frequency_eV": 1.02, "highest_plasma_frequency_eV": 4.27, "resistivity_times_mean_free_path_along_best_axis_1e-16_ohm_m2": 10.6, "resistivity_times_mean_free_path_along_worst_axis_1e-16_ohm_m2": 160}, "structure": {"cell": {"a": 3.883, "c": 23.681}, "sites": [["Ca", "4e", 0, 0, 0.3397], ["Ni", "2a", 0, 0, 0], ["Ni", "4e", 0, 0, 0.2083], ["Ni", "4f", 0, 0.5, 0.0637], ["Ni", "4f", 0, 0.5, 0.5644], ["Ga", "2b", 0, 0, 0.5], ["P", "2c", 0, 0.5, 0.25], ["P", "4e", 0, 0, 0.1138]], "relaxed_in": "r²SCAN", "starting_structure": "a guess, made by putting other elements into a structure that a learned potential had relaxed, and scaling its cell"}, "ground_state": {"method": "r²SCAN", "program": "dft", "energy_above_hull_meV_per_atom": 4, "magnetic_order": "none"}, "notes_on_the_results": {"notes": ["The plasma frequency is 4.27 eV in the ab plane and 1.02 along c, with a root mean square of 3.53. On their own k-mesh, these sums have 0.46 states per eV and atom at the Fermi level.", "The resistivity times λ is 10.6 × 10⁻¹⁶ Ω m² in the ab plane and 160 along c, with a harmonic mean of 15.4."]}, "run_times": {"this_property": ["r²SCAN single point with band energies (13 atoms, 256 k-points, bands at 51 k-points): 35 s on 4 vCPUs (AMD EPYC).", "r²SCAN single point with band energies, 9 runs (13 atoms, 256 k-points): from 18 s (bands at 119 k-points) to 86 s (bands at 741 k-points) on 16 vCPUs (AMD EPYC), summing to 7.4 min.", "BoltzTraP2, band interpolation and Boltzmann transport, 5 runs (13 atoms, 10 bands): from 4 s (51 irreducible k-points) to 19 s (1,872 irreducible k-points) on 4 vCPUs (AMD EPYC), summing to 40 s.", "Together these used 2.0 vCPU-hours."]}}